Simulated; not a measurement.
{"material": "P2₁/c La₂SiO₅(010) on P-31m Li₂ZrF₆(10-11)", "family": "junctions of semiconductors and insulators", "design": {"substrate": "Li2ZrF6", "film": "La2SiO5", "fit": 1}, "method": "One abrupt interface between two stoichiometric slabs in vacuum, at 0 K, with the film strained to the substrate. Indices are on the axes of each space group's standard setting. Each crystal was relaxed beforehand in r²SCAN+rVV10 in VASP. The learned potential PET-MAD ranked its faces and endings, and with D3 chose the arrangement, and but for magnetic metals and some other magnets set the film's thinning and inner displacements and each slab's far face, which DFT holds as they are. r²SCAN+rVV10 in our DFT code (PAW, 480 eV, dipole correction) relaxed up to 6 Å on each side of the interface, and the same atoms of each slab alone, for up to three pairs of endings. The values are those of the pair with the highest work of separation less the cost of its two cuts, which is the potential's less what the bare slabs gain in DFT. Band edges are those of the unstrained bulk crystals in HSE06, plus any spin–orbit shift from r²SCAN in VASP, lined up by the atoms' potentials in each slab's middle, and followed to the interface along any field there.", "check_against_measurements": {"summary": "The valence offsets were compared with published measurements on 103 pairs, whatever face was measured, and the conduction offsets on 40, many of them derived from measured gaps. They were 0.91 and 0.93 eV off (root mean square). Half of the valence offsets were within 0.38 eV, but 19 missed by over 1 eV, and the worst by 3.9 eV. Sorted afterwards, those with a face that is said to be made neutral by a partly filled plane, or with a warning of a field, did no better than predicting no change, and those with a gap of over 6 eV were about 1.2 eV off. The work and the dipole are unchecked. About a fifth of the library was added after this comparison: most of its magnets, ordered alloys and semimetals, every crystal of over 24 atoms, and those with Pr, Nd or a noble gas.", "properties": {"valence offset": {"bar": "missed, with a mean error in a change of 0.92 eV, against a bar of 0.35 and 1.76 for predicting no change", "least_change_taken_as_resolved": "0.95 eV"}, "conduction offset": {"bar": "missed, with a mean error in a change of 0.70 eV, against a bar of 0.35 and 1.42 for predicting no change", "least_change_taken_as_resolved": "0.95 eV"}}}, "warnings": ["Only those faces of La₂SiO₅ that have small cells were tried, so it may have one of lower energy.", "Nothing tests how far the two crystals would react in time, or whether this interface could be grown. Other faces, endings or oxygen contents can give very different values."], "caution": "Some of these results are doubtful; see the notes after them.", "substrate": {"formula": "Li2ZrF6", "space_group": "P-31m", "lattice_lengths_A": [4.905, 4.905, 4.611], "face": "(10-11)", "cells_in_the_ending": 1, "outer_planes_before_relaxing": "F, LiF at 1.2 Å, ZrF at 1.7 Å, LiF at 2.2 Å", "on_the_relaxed_bare_face": "each element's outermost atom lies at a depth of 0.0 Å for F, 1.5 Å for Li and 1.7 Å for Zr", "hse06_gap_eV": 8.98, "r2scan_rvv10_gap_without_spin_orbit_coupling_eV": 7.45, "spin_orbit_coupling_included": true, "bare_ionisation_energy_eV": 11.69, "bare_electron_affinity_eV": 2.71}, "film": {"formula": "La2SiO5", "space_group": "P2_1/c", "lattice_lengths_A": [9.279, 7.502, 7.012], "face": "(010)", "cells_in_the_ending": 1, "outer_planes_before_relaxing": "O, La₂O₂ at 0.8 Å, SiO at 1.3 Å, O at 1.6 Å", "on_the_relaxed_bare_face": "each element's outermost atom lies at a depth of 0.0 Å for O, 0.7 Å for La and 1.1 Å for Si", "note": "The lattice lengths are the unstrained crystal's, and the bare levels the strained film's.", "hse06_gap_eV": 6.24, "r2scan_rvv10_gap_without_spin_orbit_coupling_eV": 5.07, "spin_orbit_coupling_included": true, "bare_ionisation_energy_eV": 7.21, "bare_electron_affinity_eV": 0.97}, "fit": "1 cell of La₂SiO₅(010) on 2 of Li₂ZrF₆(10-11), with [001] along [11-2-3], in 61.5 Å² and 188 atoms; the film is strained by +4.3% and −4.4% in the plane and +0.1% along its normal", "values": {"valence_offset_eV": 3.86, "conduction_offset_eV": 1.11, "work_of_separation_J_per_m2": 0.85, "shortest_distance_across_A": 1.83, "interface_dipole_eV": -0.63, "alignment": "staggered (type II), with the lower conduction edge in Li₂ZrF₆ and the higher valence edge in La₂SiO₅"}, "standard_errors": {}, "definitions": {"valence_offset_eV": "The film's valence edge less the substrate's.", "conduction_offset_eV": "The film's conduction edge less the substrate's.", "work_of_separation_J_per_m2": "The energy to part the interface into two relaxed slabs, with the film still strained.", "shortest_distance_across_A": "The shortest distance between an atom of the substrate and one of the film.", "interface_dipole_eV": "How far joining raises the film's levels against the substrate's, from where a common vacuum level puts them."}, "search": ["the learned potential PET-MAD, with D3's dispersion, relaxed 32 placings, and has a work of separation of 0.96 J/m² for this one", "Li₂ZrF₆ ends, before relaxing and in one cell of its face, in F, LiF at 1.2 Å, ZrF at 1.7 Å, LiF at 2.2 Å", "La₂SiO₅ ends, before relaxing and in one cell of its face, in O, La₂O₂ at 0.8 Å, SiO at 1.3 Å, O at 1.6 Å"], "other_endings": [], "bonding": "shortest distance across 1.83 Å (O–Li, the film's atom first); contacts within 1.17 times their covalent radii and 0.7 Å of both atoms' shortest: O–Li 4.9 per nm² at 1.83–1.98 Å, La–F 6.5 per nm² at 2.47–2.85 Å", "structure": {"cell_A": [[-2.453, 6.269, 0.0], [-7.358, -6.269, 0.0], [0.0, 0.0, 51.2]], "symbols": "F F Li F Zr F Li F F F F Li F Zr F Li F F F F Li F Zr F Li F F F F Li F Zr F Li F F F F Li F Zr F Li F F F F Li F Zr F Li F F F F Li F Zr F Li F F F F Li F Zr F Li F F F F Li F Zr F Li F F F F Li F Zr F Li F F F F Li F Zr F Li F F F F Li F Zr F Li F F O La O O La Si O O O O Si La O O La O O La O O La Si O O O O Si La O O La O O La O O La Si O O O O Si La O O La O O La O O La Si O O O O Si La O O La O O La O O La Si O O O O Si La O O La O", "substrate_atoms": 108, "positions_from_the_learned_potential_A": [[-6.55, -0.45, 6.53], [-4.08, 0.86, 7.52], [-7.49, -3.92, 8.03], [-8.24, -2.08, 8.04], [-7.43, -0.2, 8.21], [-1.76, 1.7, 8.51], [-2.43, 3.48, 9.03], [-5.78, -1.05, 9.12], [-6.56, -3.59, 9.65], [-8.18, -0.12, 10.15], [-1.63, 3.6, 10.72], [-2.46, 5.43, 10.92], [-0.81, 0.92, 11.25], [-7.34, -3.52, 11.54], [-6.52, -1.7, 11.74], [-2.46, 0.07, 11.96], [-3.27, 1.84, 12.31], [-8.99, -0.76, 12.79], [-8.18, -3.46, 13.36], [-1.64, 0.2, 13.83], [-2.45, 1.98, 14.12], [-3.27, 3.76, 14.4], [-2.45, 5.6, 14.64], [-4.09, 1.16, 14.87], [-7.36, -3.33, 15.16], [-8.17, -1.55, 15.44], [-1.63, 2.12, 15.91], [-5.72, -0.59, 16.49], [-6.54, -3.19, 16.96], [-7.36, -1.41, 17.24], [-3.27, 0.37, 17.53], [-2.45, 2.21, 17.76], [-1.63, 4.04, 18.0], [-2.45, 5.82, 18.28], [-0.82, 1.33, 18.57], [-6.54, -1.27, 19.04], [-3.27, 2.29, 19.61], [-8.99, -0.29, 20.12], [-7.37, -4.8, 20.37], [-8.17, -3.02, 20.69], [-7.36, -1.19, 20.86], [-1.62, 0.63, 21.19], [-2.42, 2.43, 21.37], [-5.73, -2.08, 21.68], [-4.02, 1.6, 22.08], [-8.09, -1.13, 22.78], [-1.5, 2.66, 23.39], [-2.44, 4.35, 23.39], [-5.58, -0.25, 24.04], [-7.27, -4.59, 24.17], [-6.25, -2.82, 24.49], [-7.37, -0.79, 24.57], [-3.18, 0.85, 24.64], [-0.72, 1.61, 26.01], [-1.64, -0.45, 6.53], [-6.53, -5.4, 7.52], [-5.04, 2.35, 8.03], [-3.33, -2.08, 8.04], [-2.53, -0.2, 8.21], [-6.66, 1.7, 8.51], [-4.88, -2.79, 9.03], [-3.33, 5.22, 9.12], [-4.11, 2.68, 9.65], [-3.28, -0.12, 10.15], [-4.09, -2.67, 10.72], [-4.91, -0.84, 10.92], [-5.71, 0.92, 11.25], [-4.89, 2.74, 11.54], [-4.07, 4.57, 11.74], [-7.37, 0.07, 11.96], [-5.72, -4.43, 12.31], [-4.09, -0.76, 12.79], [-5.72, 2.8, 13.36], [-6.54, 0.2, 13.83], [-7.36, 1.98, 14.12], [-5.72, -2.51, 14.4], [-4.91, -0.67, 14.64], [-6.54, -5.1, 14.87], [-4.91, 2.94, 15.16], [-3.27, -1.55, 15.44], [-6.54, 2.12, 15.91], [-0.82, -0.59, 16.49], [-4.09, 3.08, 16.96], [-2.45, -1.41, 17.24], [-8.18, 0.37, 17.53], [-4.91, -4.06, 17.76], [-4.09, -2.23, 18.0], [-4.91, -0.45, 18.28], [-5.72, 1.33, 18.57], [-1.63, -1.27, 19.04], [-5.72, -3.98, 19.61], [-4.09, -0.32, 20.11], [-4.89, 1.49, 20.29], [-5.71, 3.24, 20.68], [-2.45, -1.19, 20.88], [-6.51, 0.62, 21.23], [-4.94, -3.86, 21.37], [-3.24, 4.22, 21.68], [-6.58, -4.66, 22.26], [-3.25, -1.14, 22.74], [-6.52, 2.61, 23.17], [-4.9, -1.91, 23.31], [-0.64, -0.24, 24.08], [-4.9, 1.68, 23.87], [-4.05, 3.5, 24.17], [-2.25, -1.08, 24.97], [-7.98, 0.94, 24.73], [-5.32, 1.98, 25.78], [-7.07, 1.01, 44.67], [-6.66, -5.09, 43.49], [-4.68, 2.29, 43.98], [-1.58, 0.6, 43.8], [-4.21, 4.62, 44.03], [-6.02, 1.49, 43.57], [-9.3, -1.18, 44.08], [-7.42, -2.84, 43.18], [-6.95, 2.37, 42.52], [-5.43, 0.33, 42.54], [-8.65, -1.87, 42.76], [-3.14, 1.22, 42.25], [-3.09, -1.27, 42.16], [-2.64, 3.69, 42.09], [-5.57, -1.94, 41.84], [-8.03, -0.72, 41.78], [-6.66, -4.27, 41.01], [-6.75, 1.16, 40.36], [-1.55, 0.61, 40.29], [-4.38, 1.93, 40.21], [-4.35, 4.31, 40.24], [-7.54, -4.9, 39.84], [-4.28, -2.84, 39.77], [-5.88, -0.92, 39.52], [-9.02, 0.42, 38.96], [-7.99, -3.8, 38.71], [-4.8, -1.8, 38.62], [-3.01, 1.54, 38.32], [-3.0, 3.93, 38.28], [-3.39, -1.06, 38.21], [-7.98, -1.52, 38.09], [-5.63, -2.35, 37.36], [-6.86, 0.79, 37.35], [-6.75, -4.65, 36.63], [-4.62, 2.07, 36.51], [-1.78, 0.8, 36.44], [-4.24, 4.67, 36.4], [-6.03, 1.34, 36.1], [-9.22, -0.67, 36.01], [-7.8, -2.72, 35.77], [-7.0, 2.29, 35.2], [-5.57, 0.24, 34.96], [-8.76, -1.76, 34.87], [-3.2, 1.17, 34.56], [-3.2, -1.22, 34.52], [-2.81, 3.77, 34.46], [-5.58, -2.04, 34.34], [-7.93, -1.21, 33.62], [-6.7, -4.35, 33.6], [-6.81, 1.09, 32.87], [-1.59, 0.64, 32.76], [-4.43, 1.91, 32.69], [-4.42, 4.31, 32.65], [-7.54, -4.9, 32.35], [-4.34, -2.89, 32.25], [-5.77, -0.85, 32.01], [-9.01, 0.4, 31.49], [-8.01, -3.81, 31.23], [-4.76, -1.77, 31.12], [-3.05, 1.57, 30.77], [-3.0, 3.95, 30.75], [-3.37, -1.0, 30.74], [-7.96, -1.53, 30.61], [-5.58, -2.33, 29.87], [-6.85, 0.83, 30.05], [-6.74, -4.73, 29.2], [-4.75, 2.31, 29.04], [-1.84, 0.8, 28.91], [-4.19, 4.68, 28.72], [-6.07, 1.37, 28.73], [-9.15, -0.71, 28.49], [-7.66, -2.76, 28.38], [-7.22, 2.14, 27.86], [-5.35, 0.16, 27.9], [-8.65, -1.88, 27.42], [-3.23, 1.26, 27.09], [-3.13, -1.1, 26.77], [-2.68, 3.62, 27.08], [-5.41, -1.98, 27.16], [-7.69, -1.4, 26.24]], "relaxed_positions_A": [[-6.55, -0.45, 6.53], [-4.08, 0.86, 7.52], [-7.49, -3.92, 8.03], [-8.24, -2.08, 8.04], [-7.43, -0.2, 8.21], [-1.76, 1.7, 8.51], [-2.43, 3.48, 9.03], [-5.78, -1.05, 9.12], [-6.56, -3.59, 9.65], [-8.18, -0.12, 10.15], [-1.63, 3.6, 10.72], [-2.46, 5.43, 10.92], [-0.81, 0.92, 11.25], [-7.34, -3.52, 11.54], [-6.52, -1.7, 11.74], [-2.46, 0.07, 11.96], [-3.27, 1.84, 12.31], [-8.99, -0.76, 12.79], [-8.18, -3.46, 13.36], [-1.64, 0.2, 13.83], [-2.45, 1.98, 14.12], [-3.27, 3.76, 14.4], [-2.45, 5.6, 14.64], [-4.09, 1.16, 14.87], [-7.36, -3.33, 15.16], [-8.17, -1.55, 15.44], [-1.63, 2.12, 15.91], [-5.72, -0.59, 16.49], [-6.54, -3.19, 16.96], [-7.36, -1.41, 17.24], [-3.27, 0.37, 17.53], [-2.45, 2.21, 17.76], [-1.63, 4.04, 18.0], [-2.45, 5.82, 18.28], [-0.82, 1.33, 18.57], [-6.54, -1.27, 19.04], [-3.27, 2.29, 19.61], [-8.97, -0.29, 20.11], [-7.35, -4.81, 20.43], [-8.17, -3.02, 20.65], [-7.36, -1.2, 20.89], [-1.62, 0.64, 21.16], [-2.4, 2.42, 21.42], [-5.72, -2.08, 21.7], [-4.04, 1.6, 22.08], [-8.07, -1.15, 22.79], [-1.51, 2.64, 23.33], [-2.5, 4.34, 23.39], [-5.64, -0.27, 24.09], [-7.3, -4.62, 24.18], [-6.25, -2.84, 24.56], [-7.45, -0.84, 24.68], [-3.23, 0.84, 24.68], [-0.77, 1.51, 26.0], [-1.64, -0.45, 6.53], [-6.53, -5.4, 7.52], [-5.04, 2.35, 8.03], [-3.33, -2.08, 8.04], [-2.53, -0.2, 8.21], [-6.66, 1.7, 8.51], [-4.88, -2.79, 9.03], [-3.33, 5.22, 9.12], [-4.11, 2.68, 9.65], [-3.28, -0.12, 10.15], [-4.09, -2.67, 10.72], [-4.91, -0.84, 10.92], [-5.71, 0.92, 11.25], [-4.89, 2.74, 11.54], [-4.07, 4.57, 11.74], [-7.37, 0.07, 11.96], [-5.72, -4.43, 12.31], [-4.09, -0.76, 12.79], [-5.72, 2.8, 13.36], [-6.54, 0.2, 13.83], [-7.36, 1.98, 14.12], [-5.72, -2.51, 14.4], [-4.91, -0.67, 14.64], [-6.54, -5.1, 14.87], [-4.91, 2.94, 15.16], [-3.27, -1.55, 15.44], [-6.54, 2.12, 15.91], [-0.82, -0.59, 16.49], [-4.09, 3.08, 16.96], [-2.45, -1.41, 17.24], [-8.18, 0.37, 17.53], [-4.91, -4.06, 17.76], [-4.09, -2.23, 18.0], [-4.91, -0.45, 18.28], [-5.72, 1.33, 18.57], [-1.63, -1.27, 19.04], [-5.72, -3.98, 19.61], [-4.08, -0.31, 20.05], [-4.89, 1.48, 20.32], [-5.72, 3.24, 20.65], [-2.46, -1.19, 20.9], [-6.5, 0.62, 21.21], [-4.93, -3.86, 21.42], [-3.24, 4.21, 21.65], [-6.55, -4.63, 22.25], [-3.36, -1.1, 22.66], [-6.5, 2.59, 23.19], [-4.9, -1.94, 23.39], [-0.56, -0.22, 23.9], [-4.9, 1.61, 23.88], [-4.03, 3.45, 24.13], [-1.99, -2.34, 25.92], [-8.01, 0.92, 24.78], [-5.28, 2.08, 25.8], [-7.22, 0.73, 44.78], [-6.8, -5.37, 43.6], [-4.82, 2.02, 44.09], [-1.73, 0.32, 43.91], [-4.35, 4.35, 44.14], [-6.17, 1.21, 43.68], [-9.45, -1.46, 44.19], [-7.56, -3.11, 43.29], [-7.1, 2.09, 42.63], [-5.58, 0.05, 42.65], [-8.79, -2.15, 42.87], [-3.29, 0.94, 42.36], [-3.23, -1.55, 42.27], [-2.79, 3.41, 42.2], [-5.71, -2.21, 41.95], [-8.17, -0.99, 41.89], [-6.8, -4.54, 41.12], [-6.9, 0.88, 40.47], [-1.7, 0.33, 40.4], [-4.53, 1.65, 40.32], [-4.5, 4.03, 40.35], [-7.69, -5.18, 39.95], [-4.43, -3.12, 39.88], [-6.02, -1.2, 39.63], [-9.17, 0.14, 39.07], [-8.14, -4.08, 38.82], [-4.95, -2.07, 38.73], [-3.15, 1.26, 38.43], [-3.15, 3.66, 38.39], [-3.54, -1.33, 38.32], [-8.13, -1.79, 38.2], [-5.78, -2.62, 37.47], [-7.01, 0.51, 37.46], [-6.9, -4.93, 36.74], [-4.77, 1.8, 36.62], [-1.92, 0.52, 36.55], [-4.38, 4.39, 36.51], [-6.17, 1.06, 36.21], [-9.37, -0.95, 36.12], [-7.94, -2.99, 35.88], [-7.14, 2.01, 35.31], [-5.71, -0.04, 35.07], [-8.91, -2.04, 34.98], [-3.34, 0.9, 34.67], [-3.35, -1.5, 34.63], [-2.96, 3.49, 34.57], [-5.73, -2.32, 34.45], [-8.07, -1.49, 33.73], [-6.84, -4.63, 33.71], [-6.96, 0.81, 32.98], [-1.73, 0.36, 32.87], [-4.57, 1.63, 32.8], [-4.57, 4.03, 32.76], [-7.68, -5.18, 32.46], [-4.49, -3.17, 32.36], [-5.92, -1.12, 32.12], [-9.13, 0.15, 31.58], [-8.16, -4.1, 31.31], [-4.92, -2.05, 31.23], [-3.19, 1.27, 30.9], [-3.14, 3.65, 30.88], [-3.53, -1.29, 30.83], [-8.1, -1.81, 30.71], [-5.75, -2.61, 29.97], [-6.99, 0.46, 29.99], [-6.86, -4.99, 29.3], [-4.87, 1.97, 29.12], [-1.98, 0.53, 28.98], [-4.34, 4.39, 28.96], [-6.21, 1.09, 28.72], [-9.35, -1.0, 28.58], [-7.84, -3.04, 28.39], [-7.36, 1.92, 27.9], [-5.52, -0.03, 27.75], [-8.85, -2.13, 27.46], [-3.31, 0.91, 27.15], [-3.26, -1.45, 27.01], [-2.9, 3.4, 27.06], [-5.6, -2.24, 27.21], [-7.92, -1.61, 26.27]], "largest_force_eV_per_A": 0.042}, "notes_on_the_results": {"warnings": ["The joined cell has rearranged, moving an atom of Li in Li₂ZrF₆ by 2.0 Å, and another search could end elsewhere.", "The crystals have begun to react or mix, and the values include that. These atoms have lost at least half of their shortest bonds to their own crystal, and are bonded to the other: 1 F of Li₂ZrF₆ (from Li to La) and 1 Li of Li₂ZrF₆ (from F to O)."]}, "run_times": ["structure search with the learned potential PET-MAD and D3 (188 atoms): 386 s on 16 vCPUs (AMD EPYC).", "r²SCAN+rVV10 potentials and edges of a bulk crystal in our DFT code, 2 runs (9 to 32 atoms): 6 to 19 s each on 16 vCPUs (AMD EPYC, Intel Xeon).", "HSE06 band edges of a bulk crystal in our DFT code (9 atoms): 6 s on 16 vCPUs (AMD EPYC).", "HSE06 band edges of a bulk crystal in our DFT code (32 atoms): 12 s on 60 vCPUs (AMD EPYC).", "r²SCAN+rVV10 relaxation of a slab in our DFT code, 3 runs (80 to 188 atoms): 56 to 1,350 s each on 16 vCPUs (AMD EPYC).", "r²SCAN+rVV10 single point of a slab in our DFT code, 3 runs (80 to 188 atoms): 34 to 146 s each on 16 vCPUs (AMD EPYC, Intel Xeon)."]}